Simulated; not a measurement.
{"property": "local vibrational modes of a defect", "host": "fluorite CaF₂", "formula": "CaF2", "defect": "an interstitial F paired with an interstitial H", "symbol": "F_i–H_i", "charge": "0", "space_group_of_the_host": "Fm-3m", "series": ["Local modes of an interstitial H paired with another defect, in fluorite CaF₂", "Local modes of F_i–H_i in fluorite CaF₂, by charge", "Local modes of F_i–H_i(0) across hosts"], "method": "Every value is calculated by DFT, and not measured, in the plane-wave PAW program VASP 6.6.1, and is in the meta-GGA r²SCAN unless it's under another method's name. The cell has 72 sites, on the lattice of r²SCAN in our DFT code, with one mean-value k-point, a cutoff of 500 eV and the PAW files Ca_sv_GW, F_GW_new and H_GW. Each run began with a rough one in PBEsol. The form and spin that it starts from were the lowest at this charge in HSE06, in a search of many sites, shapes and spins in our DFT code, on an earlier build, in which this charge is stable for some Fermi levels. That leaves out states whose carrier spreads into the host's bands. Such a search misses a lower form in about 4% of cases. r²SCAN relaxed that start, and moved each light atom (H#2 and F#1) by ±0.02 Å along three axes. The other force constants began as the perfect supercell's in r²SCAN, with guessed springs for new bonds. Those that a local mode needs were then calculated, by further moves along it, until at least 95% of it lay along calculated moves. That analysis is by our own code. To compare methods, the screened hybrid HSE06 and the GGAs PBEsol and RPBE were each set to relax the defect in that cell, and to move it there along the highest of those modes, up to three (only the highest of a degenerate set), allowing for a small change in their shape. All keep that one lattice. Each method's own would change its values. A stretch's anharmonic levels solve Schrödinger's equation on r²SCAN's curve along that mode alone. That leaves out its coupling to bends, rotation and the neighbours' own motion, which matters most for H between two atoms or in a strong hydrogen bond. There is no dispersion term, spin–orbit coupling, temperature or zero-point expansion of the lattice.", "lab_check": "For modes of H, r²SCAN passed a check against 43 measured lines, mostly stretches, in Si, Ge, III–V and II–VI compounds and oxides. Taking the anharmonic fundamental where one is given, it was 3.3% off on average and 12% at worst, and its changes between defects in one host were 15% off, with the right sign in all 61 that were over 3%. Ten of those stretches have only a harmonic value, which was 5% too high on average. With the same anharmonic shifts, HSE06 was about 4% off (mostly too high), PBEsol 6% (mostly too low) and RPBE 3%. For modes of heavier atoms, r²SCAN passed a check against 45 measured lines in semiconductors, with none in an oxide. It found no mode for one. Its harmonic values of the rest were 2.0% off on average and 9% at worst, and its changes between defects in one host were 8% off, with the right sign in 269 of the 270 that were over 3%. HSE06 was about 2% off, and PBEsol and RPBE 3 to 4% too low. Over both H and heavier atoms, 45 isotope shifts were 4.6% off. Most of the measured lines were read in abstracts, reviews and tables, and no mode in a gap of the host's bands was among them.", "known_error": "In 95 defects in oxides, nitrides and other crystals with wide gaps, a cell of about twice this size changed local modes by 0.5% on average and 2.6% at most, but for one that relaxed otherwise. A 2×2×2 k-mesh changed those of about 120 defects by 0.2% on average and 3% at most. Harder PAW files at 950 eV changed 115 defects' modes by 0.5% on average and 7% at most. Moving every atom changed three defects' by at most 0.2%. A mode near a band's edge can count as local in one cell and not in another, and one can be missed if it's weakly localised, above all in a gap, or if it lies mostly on a displaced neighbour. Under 1,000 cm⁻¹ HSE06's values, which come from its forces, are now and then rough. ", "definitions": "A local mode here lies outside the perfect crystal's phonon bands (over 1% above their top, or in a gap and 2.5% clear of them), and has at least 30% of its kinetic energy on the light atoms and their neighbours. The defect's other atoms may have modes of their own, which are given apart, and only where they were calculated and lie over 2% above the bands. The point group is that of the atoms within about 3 Å of the defect, to 0.05 Å. Modes that it makes degenerate are given as one, at their mean, since the cell's shape and its k-points can split them, and can lower the point group too. Wavenumbers are harmonic unless they're called anharmonic, and are for each element's commonest isotope. Whether a mode shows in infrared absorption or Raman scattering isn't calculated. A light atom's force constants and own wavenumbers are with every other atom held, along its three principal axes, and aren't lines of a spectrum. Its quartiles are those of the wavenumbers among which its kinetic energy along that axis is shared once all atoms move. Inside the host's bands these are rough, since they rest mostly on the perfect crystal's force constants, and are no sharp lines. A small v is a vacancy.", "notes": ["In its shape's description a list of an atom's neighbours stops at twelve, so more can lie within its range of lengths."], "structure_in_r²SCAN": {"shape": "One F lies between the sites, with 1 H at 0.99 Å, 8 F at 2.32 to 2.47 Å and 3 Ca at 2.62 to 2.63 Å. One H lies between the sites, with 1 F at 0.99 Å. Those two atoms are 0.99 Å apart.", "point_group": "C3v", "atoms_Å": {"F#1": "0.000 0.000 0.000", "H#2": "0.575 0.581 0.566", "F#3": "1.342 1.348 1.335", "F#4": "1.463 1.475 -1.342", "F#5": "-1.346 1.476 1.459", "F#6": "1.475 -1.339 1.467", "F#7": "-1.385 -1.381 -1.391", "Ca#8": "-0.027 -0.034 2.841", "Ca#9": "2.859 -0.029 -0.029", "Ca#10": "-0.036 2.866 -0.035", "F#11": "-1.388 -1.383 1.500", "F#12": "1.508 -1.377 -1.390", "F#13": "-1.379 1.510 -1.389", "Ca#14": "0.041 -2.620 0.034", "Ca#15": "0.036 0.048 -2.628", "Ca#16": "-2.628 0.045 0.041"}, "largest_force_left_eV/Å": 0.005}, "electrons_in_r²SCAN": {"net_spin_μB": 0, "least_gap_within_one_spin_at_the_k_point_eV": 8.53, "energies_of_other_net_spins_above_it_unrelaxed_eV": {"2 μB": 8.51}}, "top_of_the_host's_phonon_bands_in_r²SCAN": "440 cm⁻¹, from the force constants of a perfect cell of 120 sites. Those lack the long-range field of the longest longitudinal optical waves, which may lie higher, or in a gap. Without that field a gap among the optical bands can also close, and a mode in it then isn't listed.", "local_modes": [{"r²SCAN_wavenumber_cm⁻¹": 2619, "degeneracy": 1, "lies": "496% above the host's phonon bands", "motion": "It mainly stretches F#1–H#2.", "shares_of_its_kinetic_energy": {"H#2": 0.94, "F#1": 0.06}, "moves_for_a_longest_of_1": {"F#1": "-0.03 -0.03 -0.03", "H#2": "0.58 0.59 0.57"}, "changes_of_bonds_with_those_moves": {"F#1–H#2": 1.06, "H#2–Ca#8": -0.24, "H#2–Ca#9": -0.26, "H#2–Ca#10": -0.27}, "direction_of_H#2's_move": "1° from a ⟨111⟩ direction", "isotopes_in_r²SCAN": [{"change": "D in place of H at H#2", "wavenumber_cm⁻¹": 1911, "shift_cm⁻¹": -707.9, "ratio_of_H's_to_D's": 1.37}], "anharmonic_in_r²SCAN": {"fundamental_cm⁻¹": "not given, as the stretch pulls on the neighbours too hard for one coordinate to describe it, which makes its harmonic value rough too", "change_in_F#1–H#2_in_Å_and_energy_in_eV": ["-0.295 3.168", "-0.147 0.436", "0.000 0.000", "0.147 0.166", "0.295 0.476", "0.442 1.017", "0.590 2.549"]}, "by_method_cm⁻¹": {"r²SCAN": 2619, "HSE06": 2688, "PBEsol": 2420, "RPBE": 2531}, "methods'_range_as_%_of_their_mean": 10.5}, {"r²SCAN_wavenumber_cm⁻¹": 1161, "degeneracy": 2, "split_in_this_cell_into_cm⁻¹": [1161, 1160], "lies": "164% above the host's phonon bands", "motion": "H#2 moves across its bond to F#1: a bend, or wag.", "shares_of_its_kinetic_energy": {"H#2": 0.98}, "isotopes_in_r²SCAN": [{"change": "D in place of H at H#2", "wavenumber_cm⁻¹": 832, "shift_cm⁻¹": -329.1, "ratio_of_H's_to_D's": 1.396}], "by_method_cm⁻¹": {"r²SCAN": 1161, "HSE06": 1193, "PBEsol": 1152, "RPBE": 1155}, "methods'_range_as_%_of_their_mean": 3.5}, {"r²SCAN_wavenumber_cm⁻¹": 517, "degeneracy": 1, "lies": "18% above the host's phonon bands", "shares_of_its_kinetic_energy": {"F#3": 0.46, "F#1": 0.34, "F#4": 0.03, "F#5": 0.03, "F#6": 0.03, "H#2": 0.02}, "moves_for_a_longest_of_1": {"F#1": "-0.50 -0.50 -0.49", "H#2": "-0.57 -0.57 -0.56", "F#3": "0.57 0.58 0.58", "F#4": "0.14 0.15 -0.13", "F#5": "-0.12 0.14 0.15", "F#6": "0.14 -0.12 0.14", "F#7": "0.06 0.05 0.05", "Ca#8": "-0.05 -0.05 -0.05", "Ca#9": "-0.05 -0.05 -0.05", "Ca#10": "-0.05 -0.05 -0.06", "F#11": "-0.03 -0.03 0.02", "F#12": "0.02 -0.04 -0.04", "F#13": "-0.03 0.02 -0.04", "Ca#14": "0.00 0.07 0.00", "Ca#15": "0.00 0.01 0.08", "Ca#16": "0.07 0.00 -0.01"}, "changes_of_bonds_with_those_moves": {"F#1–H#2": -0.13, "H#2–Ca#8": 0.22, "H#2–Ca#9": 0.24, "H#2–Ca#10": 0.24, "F#1–F#3": 1.86, "F#1–F#7": -0.95, "F#1–F#11": -0.21, "F#1–F#12": -0.19, "F#1–F#13": -0.19, "F#1–F#4": 0.57, "F#1–F#6": 0.55, "F#1–F#5": 0.56, "F#1–Ca#14": -0.56, "F#1–Ca#16": -0.55, "F#1–Ca#15": -0.55}, "direction_of_F#1's_move": "1° from a ⟨111⟩ direction", "isotopes_in_r²SCAN": [{"change": "D in place of H at H#2", "wavenumber_cm⁻¹": 511, "shift_cm⁻¹": -5.8, "ratio_of_H's_to_D's": 1.011}], "by_method_cm⁻¹": {"r²SCAN": 517, "HSE06": 523, "PBEsol": 538, "RPBE": 530}, "methods'_range_as_%_of_their_mean": 4.1}, {"r²SCAN_wavenumber_cm⁻¹": 446, "degeneracy": 1, "lies": "2% above the host's phonon bands, but so near them that the longest longitudinal optical waves, which the cell lacks, may reach it", "motion": "It's mostly a motion of other atoms, with under a tenth of its kinetic energy on H#2 and F#1.", "shares_of_its_kinetic_energy": {"F#13": 0.1, "F#7": 0.08, "F#12": 0.08, "F#4": 0.07, "F#5": 0.06, "Ca#8": 0.03, "Ca#9": 0.03, "F#1": 0.03}, "moves_for_a_longest_of_1": {"F#1": "0.23 -0.06 0.46", "H#2": "0.28 0.13 0.45", "F#3": "-0.10 -0.16 -0.04", "F#4": "0.50 0.43 -0.57", "F#5": "-0.49 0.36 0.50", "F#6": "-0.02 -0.10 0.04", "F#7": "-0.53 -0.53 -0.51", "Ca#8": "0.17 0.06 -0.35", "Ca#9": "-0.30 0.13 0.22", "Ca#10": "0.15 -0.23 0.09", "F#11": "-0.17 -0.19 0.21", "F#12": "0.47 -0.54 -0.53", "F#13": "-0.62 0.49 -0.61", "Ca#14": "0.00 0.20 0.07", "Ca#15": "0.00 0.01 0.15", "Ca#16": "0.18 -0.03 0.03"}, "changes_of_bonds_with_those_moves": {"F#1–H#2": 0.13, "H#2–Ca#8": -0.71, "H#2–Ca#9": -0.48, "H#2–Ca#10": -0.21, "F#1–F#3": -0.54, "F#1–F#7": 1.28, "F#1–F#11": 0.15, "F#1–F#12": 0.97, "F#1–F#13": 1.42, "F#1–F#4": 1.01, "F#1–F#6": -0.38, "F#1–F#5": 0.66, "F#1–Ca#14": -0.27, "F#1–Ca#15": 0.31}}], "light_atoms_in_r²SCAN": [{"atom": "H#2", "neighbours_Å": {"F#1": 0.994, "Ca#8": 2.433, "Ca#9": 2.438, "Ca#10": 2.44}, "nearest_N_O_or_F_that_it_faces": "F#3, at 1.33 Å from it and 2.32 Å from F#1, with an angle of 179° at the H", "principal_axes": [{"axis": "-0.58 -0.59 -0.57", "force_constant_eV/Å²": 23.9, "own_wavenumber_cm⁻¹": 2537, "quartiles_cm⁻¹": [2620, 2620, 2620]}, {"axis": "-0.72 0.69 0.02", "force_constant_eV/Å²": 4.89, "own_wavenumber_cm⁻¹": 1148, "quartiles_cm⁻¹": [1160, 1160, 1160]}, {"axis": "-0.38 -0.42 0.82", "force_constant_eV/Å²": 4.88, "own_wavenumber_cm⁻¹": 1147, "quartiles_cm⁻¹": [1160, 1160, 1160]}], "harmonic_zero_point_energy_saved_by_D_meV": 86}, {"atom": "F#1", "neighbours_Å": {"H#2": 0.994, "F#3": 2.324, "F#7": 2.4, "F#11": 2.468, "F#12": 2.47, "F#13": 2.472, "F#4": 2.473, "F#6": 2.474, "F#5": 2.474, "Ca#14": 2.62, "Ca#16": 2.629, "Ca#15": 2.629}, "principal_axes": [{"axis": "-0.58 -0.58 -0.57", "force_constant_eV/Å²": 37.9, "own_wavenumber_cm⁻¹": 737, "quartiles_cm⁻¹": [170, 300, 520]}, {"axis": "-0.63 0.77 -0.15", "force_constant_eV/Å²": 6.6, "own_wavenumber_cm⁻¹": 307, "quartiles_cm⁻¹": [210, 240, 370]}, {"axis": "-0.52 -0.27 0.81", "force_constant_eV/Å²": 6.51, "own_wavenumber_cm⁻¹": 305, "quartiles_cm⁻¹": [200, 250, 360]}]}], "bonds_by_method_Å": {"H#2···F#3": {"r²SCAN": 1.329, "HSE06": 1.323, "PBEsol": 1.295, "RPBE": 1.322}, "F#1–H#2": {"r²SCAN": 0.994, "HSE06": 0.987, "PBEsol": 1.022, "RPBE": 1.004}}, "host_crystal": {"primitive_cell_Å": ["2.7193 -2.7193 0.0000", "-2.7193 0.0000 -2.7193", "2.7193 2.7193 0.0000"], "supercell_matrices": {"72 sites": [[-2, -3, 0], [-2, -3, -3], [2, -1, 1]]}}, "run_times": ["r²SCAN relaxation, force constants and local modes, in VASP, in the small cell (74 atoms): 7,649 s on 16 vCPUs (Intel Xeon).", "HSE06 relaxation and displacements, in VASP, in the small cell (74 atoms): 2,522 s on 32 vCPUs (AMD EPYC).", "PBEsol relaxation and displacements, in VASP, in the small cell (74 atoms): 720 s on 16 vCPUs (AMD EPYC).", "RPBE relaxation and displacements, in VASP, in the small cell (74 atoms): 728 s on 16 vCPUs (AMD EPYC).", "r²SCAN single point at another spin, in VASP, in the small cell (74 atoms): 263 s on 16 vCPUs (Intel Xeon)."]}